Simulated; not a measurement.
{"series": "Paramagnetic pairs with Ca on a site of Ga in β-Ga₂O₃, at the charge +2", "what_changes": "its partner (a small v is a vacancy)", "about": "These values are gathered from the members' own records, and the series may have further members that aren't given here. A pair of members is compared in the methods that have both. The methods disagree on it if two put it in opposite orders, each by more than any stated margin, and it's otherwise too close to tell if one is within that margin. Signs are counted likewise. A percentage is null where the mean size is within the margin. Agreement between methods doesn't show that they're right.", "quantities": [{"quantity": "the principal hyperfine coupling of ⁶⁹Ga, for the shell and along the axis where it's largest in HSE06, in MHz", "methods_and_checks": ["These are calculated by DFT in VASP, in HSE06, a dielectric-dependent PBE0, r²SCAN and PBEsol, all at HSE06's static structure, with no spin–orbit coupling. Even in the hybrids, a small isotropic part can be off by tens of per cent or more for that reason, as each record's tests on radicals show. Each cell has one k-point. For the same spin density a coupling goes as 1/S. Against measured couplings, HSE06's median error in size was 7% for nuclei other than transition-metal guests' own, which passed our check, and 39% for those, which missed it: d³ and d⁵ ions were too small, and the d⁷ and d⁸ ions of Co, Ni and Cu too large."], "members": [{"member": "Cl_O, S = 1", "note": "on site 1 of Ga's 2 kinds (4 O at a mean 1.84 Å in the crystal) and site 1 of O's 3 kinds (3 Ga at a mean 1.91 Å in the crystal)", "HSE06": -52.5, "DD-PBE0": -53.8, "r²SCAN": -45.0, "PBEsol": -36.0}, {"member": "v_O, S = 1/2", "note": "on site 1 of Ga's 2 kinds (4 O at a mean 1.84 Å in the crystal) and site 1 of O's 3 kinds (3 Ga at a mean 1.91 Å in the crystal)", "HSE06": -75.4, "DD-PBE0": -75.1, "r²SCAN": -76.3, "PBEsol": -65.2}], "agreement": {"margin": 1.0, "all methods": {"on_each_member's_sign": {"agree": 2, "disagree": 0}, "on_each_pair's_order": {"agree": 1, "disagree": 0}}, "DD-PBE0 against HSE06": {"on_each_member's_sign": {"agree": 2, "disagree": 0}, "on_each_pair's_order": {"agree": 1, "disagree": 0}, "mean_difference": -0.5, "mean_absolute_difference_as_percent_of_the_mean_size": 1.3, "mean_absolute_difference_in_changes_between_members_as_percent_of_their_mean_size": 7.0}, "r²SCAN against HSE06": {"on_each_member's_sign": {"agree": 2, "disagree": 0}, "on_each_pair's_order": {"agree": 1, "disagree": 0}, "mean_difference": 3.3, "mean_absolute_difference_as_percent_of_the_mean_size": 6.6, "mean_absolute_difference_in_changes_between_members_as_percent_of_their_mean_size": 36.7}, "PBEsol against HSE06": {"on_each_member's_sign": {"agree": 2, "disagree": 0}, "on_each_pair's_order": {"agree": 1, "disagree": 0}, "mean_difference": 13.4, "mean_absolute_difference_as_percent_of_the_mean_size": 20.9, "mean_absolute_difference_in_changes_between_members_as_percent_of_their_mean_size": 27.5}}}, {"quantity": "the principal hyperfine coupling of ¹⁷O, for the shell and along the axis where it's largest in HSE06, in MHz", "methods_and_checks": ["These are calculated by DFT in VASP, in HSE06, a dielectric-dependent PBE0, r²SCAN and PBEsol, all at HSE06's static structure, with no spin–orbit coupling. Even in the hybrids, a small isotropic part can be off by tens of per cent or more for that reason, as each record's tests on radicals show. Each cell has one k-point. For the same spin density a coupling goes as 1/S. Against measured couplings, HSE06's median error in size was 7% for nuclei other than transition-metal guests' own, which passed our check, and 39% for those, which missed it: d³ and d⁵ ions were too small, and the d⁷ and d⁸ ions of Co, Ni and Cu too large."], "members": [{"member": "Cl_O, S = 1", "note": "on site 1 of Ga's 2 kinds (4 O at a mean 1.84 Å in the crystal) and site 1 of O's 3 kinds (3 Ga at a mean 1.91 Å in the crystal)", "HSE06": -152.0, "DD-PBE0": -154.0, "r²SCAN": -156.0, "PBEsol": -96.7}, {"member": "v_O, S = 1/2", "note": "on site 1 of Ga's 2 kinds (4 O at a mean 1.84 Å in the crystal) and site 1 of O's 3 kinds (3 Ga at a mean 1.91 Å in the crystal)", "HSE06": -309.0, "DD-PBE0": -313.0, "r²SCAN": -324.0, "PBEsol": -205.0}], "agreement": {"margin": 1.0, "all methods": {"on_each_member's_sign": {"agree": 2, "disagree": 0}, "on_each_pair's_order": {"agree": 1, "disagree": 0}}, "DD-PBE0 against HSE06": {"on_each_member's_sign": {"agree": 2, "disagree": 0}, "on_each_pair's_order": {"agree": 1, "disagree": 0}, "mean_difference": -3.0, "mean_absolute_difference_as_percent_of_the_mean_size": 1.3, "mean_absolute_difference_in_changes_between_members_as_percent_of_their_mean_size": 1.3}, "r²SCAN against HSE06": {"on_each_member's_sign": {"agree": 2, "disagree": 0}, "on_each_pair's_order": {"agree": 1, "disagree": 0}, "mean_difference": -9.5, "mean_absolute_difference_as_percent_of_the_mean_size": 4.1, "mean_absolute_difference_in_changes_between_members_as_percent_of_their_mean_size": 7.0}, "PBEsol against HSE06": {"on_each_member's_sign": {"agree": 2, "disagree": 0}, "on_each_pair's_order": {"agree": 1, "disagree": 0}, "mean_difference": 79.7, "mean_absolute_difference_as_percent_of_the_mean_size": 34.6, "mean_absolute_difference_in_changes_between_members_as_percent_of_their_mean_size": 31.0}}}]}